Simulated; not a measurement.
{"property": "ideal shear strength", "host": "WC", "host_structure": "WC-type", "load": "shear on (1 0 -1 0) along [-1 2 -1 0]", "series": ["Ideal strengths of WC-type WC", "The ideal strength of WC-type crystals in shear on (1 0 -1 0) along [-1 2 -1 0]"], "definition": "The crystal's (1 0 -1 0) planes, whose normal is z, are sheared evenly towards [-1 2 -1 0], which is x, with its atoms and the other five stresses relaxed. The ideal strength is the first peak of the true stress against the engineering strain, along a path that keeps the cell's periodicity and the symmetry that the load leaves. It is an upper bound for a crystal with no defects, and real ones usually fail far below it.", "method": "r²SCAN, PBEsol and RPBE each relaxed the crystal and followed its own path, in VASP 6.6.1 (a patched build), in a cell of 2 atoms with 9,261 k-points and Methfessel–Paxton smearing of 0.2 eV. All values are from plane waves to 600 eV and the PAW datasets W_sv_GW and C_GW_new. Stresses were corrected for the basis's Pulay stress. An optimiser of ours relaxed whatever the load's symmetry leaves free, until what was left should change the stress by about 1% or 0.02 GPa, though a point, even the peak, can be some 6% high where the crystal is about to give way. The highest point was then nudged, within that symmetry, and relaxed again more tightly. A fall of under 2% or 0.12 GPa isn't counted as a peak. The peak is the highest calculated point, so its strain can be off by half a step, and its stress can be about 2% low. The runs had no spin, and at the highest stress a start from parallel moments found no lower state. r²SCAN's path was tested near its highest stress, and further back if it was unstable there. The test took the phonons by finite displacements (Phonopy), at the 16 wavevectors of a supercell of 32 atoms with 192 k-points, and long waves in every direction from the elastic constants under that stress. It misses instabilities at other wavevectors, and any that has healed by that strain. Wavevectors are in the conventional cell's reciprocal vectors. There is no spin–orbit coupling, zero-point motion or temperature.", "known_errors": "On the cases calculated so far, the main method missed its check against published measurements, most of them taken from abstracts or at second hand: a crystal's lowest limit in shear differed from the stress at an indenter's first pop-in by 38% (1.9 GPa) at the median of 22 crystals, and was the higher in 12, and the order was right in 83% of the pairs whose measurements differ by over 30%. In a sample of cases, a finer k-mesh with less smearing moved most peaks by under 1%, but several metals' by up to 7%. Where a curve pauses, the mesh can also decide whether that pause counts as the first peak, and so change the value severalfold. Single points in a second code, our DFT code, on the same structures gave most peak stresses within 2%, and all over 1 GPa within 6%. A metal's first slope is less certain than its peak. ", "peak_stress_GPa": {"r2SCAN": 44.7, "PBEsol": 42.6, "RPBE": 40.5}, "agreement": "The methods span 4.2 GPa, or 10% of their mean size.", "strain_at_the_peak_percent": {"r2SCAN": 28.0, "PBEsol": 28.0, "RPBE": 28.0}, "how_the_path_ends": {"r2SCAN, PBEsol and RPBE": "The stress passes through a smooth peak."}, "earlier_instability": "In r²SCAN no tested phonon or long wave is clearly unstable at a strain of 24.5%, where the stress is 99% of its highest.", "peak_stress_over_modulus_under_this_load_r2SCAN": 0.181, "unstrained_crystal": {"space_group": "P-6m2 (187)", "conventional_cell_to_which_the_indices_refer": {"r2SCAN": {"a_ang": 2.912, "c_ang": 2.836, "gamma": 120.0}, "PBEsol": {"a_ang": 2.899, "c_ang": 2.828, "gamma": 120.0}, "RPBE": {"a_ang": 2.933, "c_ang": 2.857, "gamma": 120.0}}, "modulus_under_this_load_from_the_elastic_constants_r2SCAN_GPa": 247, "the_same_from_a_parabola_through_the_path's_first_three_points_r2SCAN_GPa": 245, "structure_r2SCAN": {"cell_ang": [[-1.456, 0.0, 2.522], [2.912, 0.0, 0.0], [0.0, 2.836, 0.0]], "atoms_ang": ["W 0.000 0.000 0.000", "C 1.456 1.418 0.841"]}}, "path_r2SCAN": {"columns": ["strain_percent", "stress_GPa", "energy_meV_per_atom", "volume_change_percent", "strain_along_z_percent", "the_W–C_bond_that_stretches_most_ang"], "rows": ["0.0 | 0.0 | 0.0 | 0.0 | 0.0 | 2.199", "1.4 | 3.45 | 1.6 | 0.0 | 0.0 | 2.204", "3.5 | 8.7 | 9.9 | 0.0 | 0.1 | 2.212", "7.0 | 17.0 | 39.2 | 0.2 | 0.5 | 2.226", "10.5 | 25.1 | 87.1 | 0.4 | 1.1 | 2.241", "14.0 | 32.1 | 152.6 | 0.6 | 1.8 | 2.255", "17.5 | 37.5 | 231.9 | 1.0 | 2.7 | 2.27", "21.0 | 41.8 | 322.3 | 1.3 | 3.6 | 2.285", "24.5 | 44.3 | 420.2 | 1.6 | 4.6 | 2.3", "28.0 | 44.7 | 521.8 | 1.8 | 5.6 | 2.312", "31.5 | 43.5 | 622.2 | 1.8 | 6.5 | 2.323"]}, "tests_of_stability_r2SCAN": {"columns": ["strain_percent", "lowest_phonon", "stiffness_of_the_softest_long_wave_GPa"], "rows": ["24.5 | 3.63 THz at q = (0, 0.5, 0) | 40.5"]}, "path_PBEsol_strain_percent_and_stress_GPa": "0.0 0.0; 1.4 3.37; 3.5 8.51; 7.0 16.6; 10.5 24.4; 14.0 31.2; 17.5 36.4; 21.0 40.3; 24.5 42.5; 28.0 42.6; 29.8 42.0; 31.5 40.9", "path_RPBE_strain_percent_and_stress_GPa": "0.0 0.0; 1.4 3.19; 3.5 8.01; 7.0 15.6; 10.5 23.0; 14.0 29.4; 17.5 34.3; 21.0 38.0; 24.5 40.1; 28.0 40.5; 31.5 39.3", "at_the_highest_stress_r2SCAN": {"space_group": "Pm (6)", "stresses_xx_yy_zz_yz_xz_xy_GPa_tension_positive": [-0.01, -0.04, 0.03, 0.0, 44.7, 0.0], "bonds_in_the_cell_with_their_lengths_unstrained_and_here_ang": ["2 W–C: 2.20 to 2.31", "2 W–C: 2.20 to 2.28", "2 W–C: 2.20 to 2.11"], "structure": {"cell_ang": [[-0.717, 0.0, 2.663], [2.846, 0.0, 0.0], [0.0, 2.796, 0.0]], "atoms_ang": ["W 0.041 0.000 -0.032", "C 1.617 1.398 0.919"]}}, "run_times": ["r²SCAN relaxation of the crystal, in VASP (2 atoms): 256 s on 16 vCPUs (AMD EPYC).", "r²SCAN relaxations along the path, in VASP, 2 runs (2 atoms): 1,115 to 1,241 s each on 16 vCPUs (AMD EPYC).", "r²SCAN single point at the peak, and a trial of moments, in VASP (2 atoms): 550 s on 16 vCPUs (AMD EPYC).", "r²SCAN phonons and stiffness of the unstrained crystal, in VASP (32 atoms): 1,684 s on 32 vCPUs (Intel Xeon).", "r²SCAN phonons and stiffness of the strained crystal, in VASP (32 atoms): 8,507 s on 32 vCPUs (AMD EPYC).", "PBEsol relaxation of the crystal, in VASP (2 atoms): 64 s on 16 vCPUs (AMD EPYC).", "PBEsol relaxations along the path, in VASP (2 atoms): 920 s on 16 vCPUs (AMD EPYC).", "RPBE relaxation of the crystal, in VASP (2 atoms): 47 s on 16 vCPUs (AMD EPYC).", "RPBE relaxations along the path, in VASP (2 atoms): 965 s on 16 vCPUs (AMD EPYC)."]}